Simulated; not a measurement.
{"series": "Paramagnetic pairs with Sr on a site of Zr in monoclinic ZrO₂, at the charge -2", "what_changes": "its partner (a small v is a vacancy)", "about": "These values are gathered from the members' own records, and the series may have further members that aren't given here. A pair of members is compared in the methods that have both. The methods disagree on it if two put it in opposite orders, each by more than any stated margin, and it's otherwise too close to tell if one is within that margin. Signs are counted likewise. A percentage is null where the mean size is within the margin. Agreement between methods doesn't show that they're right.", "quantities": [{"quantity": "the principal hyperfine coupling of ¹⁷O, for the shell and along the axis where it's largest in HSE06, in MHz", "methods_and_checks": ["These are calculated by DFT in VASP, in HSE06, a dielectric-dependent PBE0, r²SCAN and PBEsol, all at HSE06's static structure, with no spin–orbit coupling. Even in the hybrids, a small isotropic part can be off by tens of per cent or more for that reason, as each record's tests on radicals show. Each cell has one k-point. For the same spin density a coupling goes as 1/S. Against measured couplings, HSE06's median error in size was 7% for nuclei other than transition-metal guests' own, which passed our check, and 39% for those, which missed it: d³ and d⁵ ions were too small, and the d⁷ and d⁸ ions of Co, Ni and Cu too large."], "members": [{"member": "Cl_O, S = 1/2", "note": "on site 2 of O's 2 kinds (3 Zr at a mean 2.09 Å in the crystal); a small coupling of Zr is rough; the PAW file's error in its metal's a is large", "HSE06": 10.1, "DD-PBE0": 9.82, "r²SCAN": 5.01, "PBEsol": 8.65}, {"member": "Nb_Zr, S = 1/2", "note": "a small coupling of Zr is rough; the PAW file's error in its metal's a is large", "HSE06": 9.52, "DD-PBE0": 9.35, "r²SCAN": 5.57, "PBEsol": 9.22}, {"member": "Ta_Zr, S = 1/2", "note": "a small coupling of Zr is rough; the PAW file's error in its metal's a is large", "HSE06": 9.37, "DD-PBE0": 8.87, "r²SCAN": 5.56, "PBEsol": 7.17}], "agreement": {"margin": 1.0, "all methods": {"on_each_member's_sign": {"agree": 3, "disagree": 0}, "on_each_pair's_order": {"agree": 0, "disagree": 0, "too_close_to_tell": 3}}, "DD-PBE0 against HSE06": {"on_each_member's_sign": {"agree": 3, "disagree": 0}, "on_each_pair's_order": {"agree": 0, "disagree": 0, "too_close_to_tell": 3}, "mean_difference": -0.317, "mean_absolute_difference_as_percent_of_the_mean_size": 3.3, "mean_absolute_difference_in_changes_between_members_as_percent_of_their_mean_size": null}, "r²SCAN against HSE06": {"on_each_member's_sign": {"agree": 3, "disagree": 0}, "on_each_pair's_order": {"agree": 0, "disagree": 0, "too_close_to_tell": 3}, "mean_difference": -4.28, "mean_absolute_difference_as_percent_of_the_mean_size": 44.3, "mean_absolute_difference_in_changes_between_members_as_percent_of_their_mean_size": null}, "PBEsol against HSE06": {"on_each_member's_sign": {"agree": 3, "disagree": 0}, "on_each_pair's_order": {"agree": 0, "disagree": 0, "too_close_to_tell": 3}, "mean_difference": -1.32, "mean_absolute_difference_as_percent_of_the_mean_size": 13.6, "mean_absolute_difference_in_changes_between_members_as_percent_of_their_mean_size": null}}}, {"quantity": "the principal hyperfine coupling of ⁹¹Zr, for the shell and along the axis where it's largest in HSE06, in MHz", "methods_and_checks": ["These are calculated by DFT in VASP, in HSE06, a dielectric-dependent PBE0, r²SCAN and PBEsol, all at HSE06's static structure, with no spin–orbit coupling. Even in the hybrids, a small isotropic part can be off by tens of per cent or more for that reason, as each record's tests on radicals show. Each cell has one k-point. For the same spin density a coupling goes as 1/S. Against measured couplings, HSE06's median error in size was 7% for nuclei other than transition-metal guests' own, which passed our check, and 39% for those, which missed it: d³ and d⁵ ions were too small, and the d⁷ and d⁸ ions of Co, Ni and Cu too large."], "members": [{"member": "Cl_O, S = 1/2", "note": "on site 2 of O's 2 kinds (3 Zr at a mean 2.09 Å in the crystal); a small coupling of Zr is rough; the PAW file's error in its metal's a is large", "HSE06": 76.4, "DD-PBE0": 81.7, "r²SCAN": 62.6, "PBEsol": 48.4}, {"member": "Nb_Zr, S = 1/2", "note": "a small coupling of Zr is rough; the PAW file's error in its metal's a is large", "HSE06": -10.5, "DD-PBE0": -10.6, "r²SCAN": -9.16, "PBEsol": -12.1}, {"member": "Ta_Zr, S = 1/2", "note": "a small coupling of Zr is rough; the PAW file's error in its metal's a is large", "HSE06": -11.9, "DD-PBE0": -12.2, "r²SCAN": -10.2, "PBEsol": -13.8}], "agreement": {"margin": 1.0, "all methods": {"on_each_member's_sign": {"agree": 3, "disagree": 0}, "on_each_pair's_order": {"agree": 3, "disagree": 0}}, "DD-PBE0 against HSE06": {"on_each_member's_sign": {"agree": 3, "disagree": 0}, "on_each_pair's_order": {"agree": 3, "disagree": 0}, "mean_difference": 1.63, "mean_absolute_difference_as_percent_of_the_mean_size": 5.8, "mean_absolute_difference_in_changes_between_members_as_percent_of_their_mean_size": 6.3}, "r²SCAN against HSE06": {"on_each_member's_sign": {"agree": 3, "disagree": 0}, "on_each_pair's_order": {"agree": 3, "disagree": 0}, "mean_difference": -3.59, "mean_absolute_difference_as_percent_of_the_mean_size": 17.0, "mean_absolute_difference_in_changes_between_members_as_percent_of_their_mean_size": 17.6}, "PBEsol against HSE06": {"on_each_member's_sign": {"agree": 3, "disagree": 0}, "on_each_pair's_order": {"agree": 3, "disagree": 0}, "mean_difference": -10.5, "mean_absolute_difference_as_percent_of_the_mean_size": 31.9, "mean_absolute_difference_in_changes_between_members_as_percent_of_their_mean_size": 29.9}}}]}